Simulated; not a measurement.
{"capacitor": "A film of wurtzite GaN (0001), 8 cation planes thick, at the polar bulk's lattice, between W-ended WN(0001) electrodes", "model": "It's a periodic stack at 0 K, which starts as one domain with abrupt, coherent interfaces, though the search may move their outermost anions. One slab of the electrode joins the film's top to the next image's bottom, which shorts the capacitor. The cell's area is 26.3 Å², each plane has 3 of the film's cations, and the electrodes are strained onto it. Unless a change is named, the film starts stoichiometric, in whole bilayers. Polarisation is counted from the flat, layered form's, so it points to the metal-polar face.", "method": "Plane-wave PAW DFT in VASP 6.6.1 at 520 eV, with 6 irreducible k-points, Gaussian smearing of 0.15 eV and no spin. For each face the learned potential PET-MAD proposed structures, from a basin-hopping search of the registry and the outermost atoms' places, at one orientation of the electrode. Where it found several low ones, they were ranked by three DFT steps each, in a film of 6 cation planes whose middle was held as in the bulk. The whole stack's atoms and its third cell vector were then relaxed in r²SCAN+rVV10, with PET-MAD proposing the steps. Every other method is a single point on that structure. A barrier is the distance from the Fermi level to the film's band edge, extrapolated to its outermost cations along the straight line of the electrostatic potential at its middle's atoms, whose slope is the field. In a polar (001) fluorite that line is fitted with a tail from each face, which falls to 31% a plane, so its field is the one that the middle would have without the faces' distortions. r²SCAN+rVV10's edges are those of a crystal that repeats the film's middle, on a Γ-centred mesh and without spin–orbit coupling. Each other method's edges are those, moved by its difference from r²SCAN+rVV10 in the bulk. r²SCAN+rVV10, PBEsol, LDA and RPBE, whose gaps are too small, are each self-consistent in the whole stack. The values with HSE06's edges keep r²SCAN+rVV10's potential and Fermi level in the stack. Here HSE06 is also self-consistent in the whole stack, electrode included, on a coarser mesh of 2 irreducible k-points. Its difference from r²SCAN+rVV10 on that mesh is added to r²SCAN+rVV10's values on the usual one. A hybrid isn't reliable in metals, so neither HSE06 value is a reference for the other. As a second code, Quantum ESPRESSO 7.5 repeats PBEsol on the same structure and k-points, with PseudoDojo's norm-conserving pseudopotentials at 84 Ry.", "known_errors": "These ideal interfaces miss our marks against measured ones, which are rough, oxidised and full of defects. Our 52 barriers with HSE06's edges are a mean of 0.6 eV (28%) off, counting three that we couldn't calculate as wholly wrong, and their changes between electrodes 0.47 eV (94%), with 71% of signs right. In GaN the Fermi level always came out too near the valence band, by up to 1.2 eV. In our own tests, HSE06 in the whole stack differed from its edges alone by a mean of 0.15 eV, and by up to 0.7 (25%). An electrode twice as thick moved two stacks' barriers by up to 0.07 eV (3%), and Quantum ESPRESSO matched VASP's PBEsol barriers to a mean of 0.01 eV (under 1%). Faces of nearly the same energy can have very different barriers, and the search can miss a lower one. Between HfO₂, Hf₀.₅Zr₀.₅O₂ and ZrO₂ on one electrode, beyond the usual shift between those films, 30% of the barriers differed by over 0.25 eV (14% of their mean), and the worst by 2.5 eV, which can reverse the change on switching. So such a difference may come from the face that was found, and not from the film or electrode.", "numerical_checks": "The relaxation took 11 DFT points, and left a largest force of 0.027 eV/Å. A single point with spin ended with no moment over 0.05 µB. A finer k-mesh moves PBEsol's barriers by up to 0.077 eV (4.0% of its gap), and the voltage across the film from 0.517 to 0.450 V (by 13%).", "doubts": ["Some of these results are doubtful; see the notes after them."], "the_film's_bulk": {"lattice": "stress-free", "atoms_in_its_cell": 4, "that_cell's_r²SCAN+rVV10_edges_A": [3.181, 3.181, 5.181], "angles_deg": [90.0, 90.0, 120.0], "gaps_eV": {"r²SCAN+rVV10": 2.32, "PBEsol": 1.91, "LDA": 1.96, "RPBE": 2.01, "TASK": 3.0, "HSE06": 3.25}, "the_polar_phase's_r²SCAN+rVV10_polarisation_across_the_film_uC_per_cm2": 133.9, "its_PBEsol_optical_permittivity": 5.9}, "the_electrodes": {"crystal": "NiAs-type WN", "face": "W-ended WN(0001)", "r²SCAN+rVV10_bulk_a_b_c_A": [2.826, 2.826, 5.783], "principal_strains_to_fit_the_film_percent": [-2.5, -2.5], "atomic_planes": 9, "atoms_in_its_first_plane": {"W": 4}}, "outcome_polarised_upwards": "It stays polar, with 101% of the bulk's polarisation across its middle.", "barriers_at_the_bottom_and_top_eV": {"HSE06's edges on r²SCAN+rVV10's line-up": {"for_electrons": [-0.02, 0.64], "for_holes": [3.25, 2.6]}, "r²SCAN+rVV10": {"for_electrons": [-0.39, 0.26], "for_holes": [2.69, 2.04]}, "PBEsol": {"for_electrons": [-0.46, 0.06], "for_holes": [2.35, 1.84]}, "LDA": {"for_electrons": [-0.43, 0.09], "for_holes": [2.38, 1.86]}, "RPBE": {"for_electrons": [-0.44, 0.12], "for_holes": [2.44, 1.88]}, "HSE06 in the whole stack": {"for_electrons": [-0.06, 0.74], "for_holes": [3.3, 2.5]}, "PBEsol in Quantum ESPRESSO": {"for_electrons": [-0.47, 0.06], "for_holes": [2.38, 1.86]}}, "barriers_on_the_coarser_mesh_eV": {"r²SCAN+rVV10": {"for_electrons": [-0.28, 0.15], "for_holes": [2.58, 2.15]}, "HSE06": {"for_electrons": [0.04, 0.62], "for_holes": [3.2, 2.61]}}, "notes_on_the_results": {"doubts": ["In this stack, the top face reacted in the search and isn't abrupt, as the electrode took 3 of the film's N in each cell, against 3 of its cations in a plane.", "In this stack, in r²SCAN+rVV10 a band edge at a face is past the Fermi level, so carriers have spilled into the film. "]}, "run_times": ["search for an interface's structure with the learned potential PET-MAD, 2 runs (60 atoms): 246 to 261 s each on 32 vCPUs (AMD EPYC, Intel Xeon).", "first relaxation of a capacitor with the learned potential PET-MAD, 8 runs (72 to 84 atoms): 13 to 19 s each on 8 vCPUs (AMD EPYC).", "PBEsol single points of a capacitor, and of a crystal that repeats its film's middle, in Quantum ESPRESSO (84 atoms): 1,573 s on 32 vCPUs (AMD EPYC)."]}